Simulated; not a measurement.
{"film": "amorphous In–Ga–Sn–Zn oxide (In:Ga:Sn:Zn = 2:1:1:2)", "defect": "an oxygen vacancy", "series": "Oxygen vacancies in amorphous In–Ga–Sn–Zn oxide (In:Ga:Sn:Zn = 2:1:1:2), from site to site", "method": "Plane-wave PAW DFT in our DFT code, at the one k-point (¼, ¼, ¼) and at the film's own fixed lattice. r²SCAN found the structures, with the middle of a smooth cutoff at 330 eV in the searches and then at 540 eV. HSE06, DD-PBE0 and HISS are single points at those structures, at 510 eV. DD-PBE0 has 1/ε∞ = 0.259 of exact exchange, by the film's calculated ε∞, and HISS is a double range-separated hybrid. An even number of electrons was relaxed without spin, and then tested for a lower magnetic state in r²SCAN, but in the hybrids only at saddles with a narrow gap. \"HSE06, relaxed\" is no single point, but has each structure converged again in HSE06. At each charge DFT relaxed starting structures about the site, and for a full shell that stayed there a learned potential proposed more. The lowest form at the site was taken, which needn't be the lowest in the cell. Where hops were searched, it then settled, step by step, into any lower minimum that it reaches with its electrons kept, either over less than 0.2 eV or, if that minimum is no hop away, by a way no higher than its lowest hop. Values are for the settled form unless they say otherwise. A vacancy lies at that O site of the perfect film which is left over when all O are matched to those by the least movement, so it can move while trapped electrons stay on some of the same metals. An ionised one often settles at another site, and its main level then includes that move. Annealing, which wasn't done, would let an ionised one find lower sites and the glass close up further about it, and so raise its levels. Where no other start held two electrons, some moved metals or an O by 1 to 3 Å to make room for them, and how fast such a form arises is unknown. A hop moves an O or H by over 1.5 Å to another site, or changes what an H is bonded to. It keeps any trapped electrons at every minimum and saddle on its way, and in r²SCAN has a barrier back of at least 0.15 eV. Its barrier is r²SCAN's highest saddle over the start, with no zero-point energy or correction for images. Where it has several, those within 0.1 eV of that one were tested too, and some lower ones, as where its prefactor is large. Its rate adds the waiting time over any of them that lengthens the wait by a quarter or more in some method. An untested one may still be the slowest. A rate is along that one way, and counts no time in any minimum but the start. A hop's end may fall further. A single hop may be undone, so these aren't the activation energies of diffusion. Climbing-image nudged elastic bands (NEBs) ran towards the likeliest neighbouring minima. A saddle was sought at each hump, and any that converged was relaxed down both sides, until saddles, or NEBs with no hump, joined the two ends, or a few rounds had run. The lowest hops found are given, with each sort of end in turn. Rates are from harmonic transition-state theory with quantum modes and no thermal expansion, times Skodje and Truhlar's tunnelling factor for a parabolic barrier. A prefactor is one saddle's rate divided by exp(−barrier/kT), so it includes the zero-point energy, which the barrier leaves out. Every method's rate has r²SCAN's prefactor, in which any other mode within 15 cm⁻¹ of zero counts as 15. The modes are the whole cell's, at the lower cutoff. Structures and charges are r²SCAN's. A metal counts as bonded to O and to H within 2.65 and 2.45 Å for In, 2.35 and 2.2 Å for Ga, 2.6 and 2.35 Å for Sn and 2.5 and 2.25 Å for Zn. A bond to O is broken or made if it passes that by 0.15 Å on both sides. Coordinates are in Å from the O, the vacant site, the H or the middle of two H.", "film's_making": "The film is modelled by 6 cubic and periodic cells of 145 atoms, with no surface and no hydrogen of their own. They're fully oxidised (In at +3, Ga at +3, Sn at +4, Zn at +2), so no cation dopes them, and they have no carriers. A learned potential cooled each from a melt, at 30 K/ps from 1,900 to 700 K, at no pressure. Its cations began mixed at random, and cells so small can't show whether they would separate. 1 more of this film's cells was dropped for beginning to crystallise. r²SCAN relaxed the cells to zero pressure, though a cube keeps a shear stress, mostly of 1 to 2 GPa, and aged them: it put a vacancy (neutral, and +2) or a proton at each O, or a hydride beside each metal atom, relaxed, undid that and relaxed again, and kept forms that were over 0.04 eV lower with no O–O or metal–metal bond. A wider search can still find lower ones. A sputtered or ALD film isn't made so, and its structure may differ.", "known_errors": "A random sample of defects was repeated, across some tens of amorphous oxides of In or Sn with various other cations. At the same structures, 55 r²SCAN barriers differed in VASP by 0.04 eV (root mean square; 5% of their mean). Against the RPA at the same structures, 227 barriers differed by 14% of their mean in r²SCAN, 8% in HSE06, 7% in DD-PBE0 and 18% in HISS (root mean squares). On average r²SCAN's were 7% lower, and HISS's 7% higher. The following tests are of the same methods in amorphous In–Ga–Zn oxides, and not in this film. At 34 sites r²SCAN's search was repeated with twice the effort and another seed. Of their 50 lowest barriers, 37 stayed within 0.05 eV. The rest moved by a median of 24%, and three several-fold, mostly as the defect began in another form. At the full cutoff and with opposite finite differences, 12 hops' r²SCAN prefactors moved by 0.08 of a decade (root mean square; 20%), but the harmonic approximation itself wasn't tested. Converged again in cells eight times as large, in r²SCAN at the lower cutoff, 61 barriers moved by 0.10 eV (root mean square; 12% of their mean), and most where the defect rearranges the film widely. Nine more had saddles whose filled level lay over r²SCAN's conduction edge or within 0.3 eV of it, and at least four of those ionised. Even with their electrons kept at the defect, the nine fell by 25% on average (17% in HSE06 at those structures), and two by over 75%. ", "lab_check": "Nothing that this method gives for defects in this film has been checked against measurements. Against six measured amorphous oxides with Sn or Mg, HSE06's gaps were on average 31% too narrow, and HISS's and DD-PBE0's 12 and 15% off (root mean squares). What follows is of the same method in oxides of In, Ga and Zn alone. We found no measured barrier or rate that is known to be this defect's, so these values are unchecked. Models of films' anneals and transistors' drift that were built on like calculations have missed their tests against measurements.", "cell": {"atoms": "In20 Ga10 Sn10 Zn20 O85", "side_Å": 12.12, "film's_density_g/cm³": 6.36}, "site": "cell 5, site 96 (In3Sn), an O that was chosen at random, apart from its cell's others, but its defect then led to a lower form of the cell, in which it needn't be a typical one", "charges": [{"charge": "+2", "start": {"vacant_O_site_in_the_perfect_film,_which_isn't_the_chosen_one": {"its_metals_(and_how_many_O_each_has)": "Zn at 1.88 Å (4 O), Zn at 2.05 Å (5 O), In at 2.22 Å (5 O), In at 2.24 Å (6 O)", "Bader_charge_e": -1.28, "electron's_potential_energy_over_the_mean_at_O_eV": 0.7}}, "search": "19 relaxations at neighbouring places, 35 NEBs and 29 saddles", "hops": [{"hop": "the vacancy moves", "saddles_on_the_way": 5, "film's_change": {"furthest_move": "O by 3.07 Å", "move_over_0.5_Å": "9 O, 4 Zn, 2 Ga and 1 In", "bonds_broken": "2 In–O, 4 Ga–O, 1 Sn–O and 7 Zn–O", "bonds_made": "4 In–O, 2 Ga–O and 8 Zn–O"}, "saddle": {"its_unstable_mode_moves_most": "O", "moving_O's_metals": "Zn at 1.84 Å (4 O), Zn at 1.84 Å (4 O)", "atoms_within_3.5_Å_of_the_moving_O_xyz": "O 0.00 0.00 0.00; Zn -0.31 1.49 -1.02; Zn -1.10 -1.47 0.15; In -1.93 1.54 1.24; O -2.42 1.08 -0.83; O -0.27 1.11 2.58; O -0.13 -2.83 -0.96; O 2.32 1.82 0.59; O 2.46 -1.75 -0.07; O -0.57 2.99 0.47; In 0.07 -0.98 3.08; O -1.29 -2.23 2.00; In 3.08 -0.06 1.16; Sn -0.13 -1.91 -2.84", "imaginary_wavenumber_cm⁻¹": 111}, "end": {"metals_about_the_emptied_site": "SnZn3"}, "end_over_the_start_eV": {"r²SCAN": 1.43, "HSE06": 1.32, "DD-PBE0": 1.31, "HISS": 1.2, "HSE06, relaxed": 1.32}, "barrier_eV": {"r²SCAN": 1.77, "HSE06": 1.68, "DD-PBE0": 1.67, "HISS": 1.49, "HSE06, relaxed": 1.68}, "barrier's_range_across_methods": {"eV": 0.28, "percent_of_their_mean": 17}, "zero-point_change_eV": 0.07, "rates": {"100 °C": {"prefactor_THz": 0.47, "log10_of_the_rate_per_second": {"r²SCAN": -12.2, "HSE06": -11.0, "DD-PBE0": -10.8, "HISS": -8.4, "HSE06, relaxed": -11.0}, "range_in_decades": 3.8}, "250 °C": {"prefactor_THz": 0.72, "log10_of_the_rate_per_second": {"r²SCAN": -5.2, "HSE06": -4.3, "DD-PBE0": -4.2, "HISS": -2.5, "HSE06, relaxed": -4.3}, "range_in_decades": 2.7}, "400 °C": {"prefactor_THz": 0.87, "log10_of_the_rate_per_second": {"r²SCAN": -1.3, "HSE06": -0.6, "DD-PBE0": -0.5, "HISS": 0.8, "HSE06, relaxed": -0.6}, "range_in_decades": 2.1}}}, {"hop": "the vacancy moves", "saddles_on_the_way": 2, "film's_change": {"furthest_move": "O by 2.07 Å", "move_over_0.5_Å": "4 O, 1 In and 1 Ga", "bonds_broken": "3 In–O, 1 Ga–O, 3 Sn–O and 1 Zn–O", "bonds_made": "3 In–O, 1 Ga–O and 2 Zn–O"}, "saddle": {"its_unstable_mode_moves_most": "O", "moving_O's_metals": "Sn at 1.93 Å (5 O), In at 2.06 Å (6 O), In at 2.38 Å (6 O)", "atoms_within_3.5_Å_of_the_moving_O_xyz": "O 0.00 0.00 0.00; Sn -0.18 -0.53 1.85; In 1.37 0.97 -1.19; In -1.56 -0.60 -1.69; O -2.20 -0.05 1.59; O 0.03 -2.02 -1.88; O -0.17 0.80 -2.66; O 1.65 -1.42 2.06; O 0.20 2.90 -0.81; In 0.51 -3.01 -0.08; O -0.63 -2.52 1.68; O 2.85 1.36 0.47; O -2.94 0.92 -1.20; In -0.89 3.09 0.88", "imaginary_wavenumber_cm⁻¹": 62}, "end": {"metals_about_the_emptied_site": "In2SnZn"}, "end_over_the_start_eV": {"r²SCAN": 1.64, "HSE06": 1.57, "DD-PBE0": 1.57, "HISS": 1.53, "HSE06, relaxed": 1.56}, "barrier_eV": {"r²SCAN": 1.8, "HSE06": 1.7, "DD-PBE0": 1.7, "HISS": 1.64, "HSE06, relaxed": 1.68}, "barrier's_range_across_methods": {"eV": 0.16, "percent_of_their_mean": 9}, "zero-point_change_eV": 0.04, "rates": {"100 °C": {"prefactor_THz": 14.0, "log10_of_the_rate_per_second": {"r²SCAN": -11.2, "HSE06": -9.8, "DD-PBE0": -9.8, "HISS": -9.0, "HSE06, relaxed": -9.6}, "range_in_decades": 2.2}, "250 °C": {"prefactor_THz": 19.0, "log10_of_the_rate_per_second": {"r²SCAN": -4.1, "HSE06": -3.1, "DD-PBE0": -3.1, "HISS": -2.5, "HSE06, relaxed": -2.9}, "range_in_decades": 1.6}, "400 °C": {"prefactor_THz": 21.0, "log10_of_the_rate_per_second": {"r²SCAN": -0.1, "HSE06": 0.6, "DD-PBE0": 0.6, "HISS": 1.1, "HSE06, relaxed": 0.7}, "range_in_decades": 1.2}}}, {"hop": "the vacancy moves", "saddles_on_the_way": 5, "at_the_highest": "a rearrangement on the way", "film's_change": {"furthest_move": "O by 2.12 Å", "move_over_0.5_Å": "8 O, 5 Zn and 2 Ga", "bonds_broken": "3 In–O, 2 Ga–O, 1 Sn–O and 9 Zn–O", "bonds_made": "3 In–O, 2 Ga–O and 7 Zn–O"}, "saddle": {"its_unstable_mode_moves_most": "Zn", "moving_O's_metals": "Zn at 1.89 Å (4 O), Zn at 1.95 Å (5 O), In at 2.14 Å (6 O)", "atoms_within_3.5_Å_of_the_moving_O_xyz": "O 0.00 0.00 0.00; Zn 0.57 1.70 0.57; Zn 1.11 -1.39 -0.80; In -2.10 -0.22 0.39; Zn 0.75 -1.34 2.32; Zn 0.69 1.51 -2.33; O 0.87 -0.56 -2.69; O -1.32 -1.67 1.96; O -1.93 1.68 1.57; O 1.46 -2.47 0.92; O 0.51 2.90 -1.02; O 2.65 1.38 0.96; O -2.30 -1.45 -1.76; O -2.81 1.26 -1.05", "imaginary_wavenumber_cm⁻¹": 75}, "end": {"metals_about_the_emptied_site": "SnZn3"}, "end_over_the_start_eV": {"r²SCAN": 1.52, "HSE06": 1.53, "DD-PBE0": 1.54, "HISS": 1.58}, "barrier_eV": {"r²SCAN": 1.93, "HSE06": 2.04, "DD-PBE0": 2.06, "HISS": 2.28, "HSE06, relaxed": 2.02}, "barrier's_range_across_methods": {"eV": 0.35, "percent_of_their_mean": 17}, "zero-point_change_eV": -0.05, "rates": {"100 °C": {"prefactor_THz": 100.0, "log10_of_the_rate_per_second": {"r²SCAN": -12.1, "HSE06": -13.6, "DD-PBE0": -13.8, "HISS": -16.8, "HSE06, relaxed": -13.2}, "range_in_decades": 4.7}, "250 °C": {"prefactor_THz": 94.0, "log10_of_the_rate_per_second": {"r²SCAN": -4.6, "HSE06": -5.7, "DD-PBE0": -5.9, "HISS": -8.0, "HSE06, relaxed": -5.5}, "range_in_decades": 3.3}, "400 °C": {"prefactor_THz": 90.0, "log10_of_the_rate_per_second": {"r²SCAN": -0.5, "HSE06": -1.4, "DD-PBE0": -1.5, "HISS": -3.1, "HSE06, relaxed": -1.2}, "range_in_decades": 2.6}}, "notes": ["At the end, relaxing in HSE06 led to another structure, with a move of 0.9 Å, so that has no value."]}]}, {"charge": "0", "start": {"vacant_O_site_in_the_perfect_film": {"its_metals_(and_how_many_O_each_has)": "Sn at 2.01 Å (6 O), In at 2.12 Å (5 O), In at 2.17 Å (6 O), In at 2.23 Å (6 O)", "Bader_charge_e": -1.3, "electron's_potential_energy_over_the_mean_at_O_eV": -0.06}, "trapped_electrons": {"of_the_highest_filled_level": "Sn with 4 O has 19% (and gains 0.82 e), In with 4 O has 8% (and gains 0.26 e)", "closest_of_those_metals": "Sn–In at 2.93 Å, against 3.26 in the perfect film"}}, "search": "13 relaxations at neighbouring places, 16 NEBs and 21 saddles", "ionising": "It can give electrons to the conduction band. In r²SCAN the lowest such way found has its top 0.25 eV over the start. That is only an upper bound, and has no rate, since the band lies well over its true edge at this k-point.", "hops": "None with a converged saddle and its electrons trapped all the way was found within about 3.5 eV, which doesn't show that there is none.", "notes": ["The search went on past any minimum in which its electrons stayed on the same two metals, or in the same lone pair of a Sn, Sb or Ge, and counted that as its own site."]}], "note_on_the_runs": "A run of rough relaxations has up to four, with the time of all and the steps of the longest.", "run_times": ["rough r²SCAN relaxations of a search, in our DFT code, 16 runs (144 atoms): 108 to 1,613 s each on 4 vCPUs (AMD EPYC, AMD EPYC 9755, Intel Xeon).", "rough r²SCAN bands, with their saddles and descents, in our DFT code, 80 runs (144 atoms): 156 to 4,318 s each on 4 vCPUs (AMD EPYC, AMD EPYC 9755, Intel Xeon).", "r²SCAN saddle search and single point, in our DFT code, 5 runs (144 atoms): 195 to 452 s each on 8 vCPUs (AMD EPYC, Intel Xeon).", "single points in HSE06, DD-PBE0, HISS, with the search for lower states, in our DFT code, 6 runs (144 atoms): 37 to 59 s each on one H100.", "HSE06 saddle search and single point, in our DFT code, 3 runs (144 atoms): 28 to 29 s each on one H100.", "r²SCAN relaxation and single point, in our DFT code, 3 runs (144 atoms): 164 to 237 s each on 8 vCPUs (AMD EPYC, Intel Xeon).", "HSE06 relaxation and single point, in our DFT code, 3 runs (144 atoms): 22 to 23 s each on one H100.", "the whole cell's rough r²SCAN force constants, by finite differences, in our DFT code, 7 runs (144 atoms): 123 to 165 s each on one H100.", "single points in r²SCAN, HSE06, DD-PBE0, HISS, with the search for lower states, in our DFT code, 5 runs (144 atoms): 37 to 54 s each on one H100."]}